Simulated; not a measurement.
{"formula": "Cs3K2AuAs2", "space_group": "R-3m", "property": "effective masses", "method": {"name": "r²SCAN+rVV10 without spin–orbit coupling or phonons, as the bare bands' conductivity masses, averaged over each edge's carriers at 300 K", "program": "The DFT code and BoltzTraP2 26.3.1", "known_error": "In our tests against HSE06 with spin–orbit coupling, r²SCAN's mean masses were 8% off for the electrons of 12 semiconductors and 13% off for the holes of nine, which were mostly too light."}, "notes": ["A carrier's mass is the harmonic mean over directions.", "The distance to the next band is the least at one k-point, among the states within 0.1 eV of the edge.", "Spin–orbit coupling on its heavy atoms can change the masses markedly.", "Coordinates of k are in the reciprocal axes of the conventional cell.", "The remaining notes are on the crystal's structure and ground state.", "The gap in r²SCAN+rVV10 is typically 20 to 30% too narrow, by our tests.", "With spin–orbit coupling a gap in r²SCAN+rVV10 is usually too narrow, so it needn't be nearer the real one than the gap without."], "caution": "Some of these results are doubtful; see the notes after them.", "values": {"electron_mass_mₑ": 0.29, "electron_masses_by_direction_mₑ": {"in the ab plane": 0.32, "along c": 0.24}, "electron_density_of_states_mass_mₑ": 0.29, "effective_density_of_conduction_states_at_300_K_per_cm3": 3.9e+18, "conduction_bottom_at": "Γ", "distance_to_the_next_conduction_band_eV": 0.0, "hole_mass_mₑ": 1.4, "hole_masses_by_direction_mₑ": {"in the ab plane": 2.0, "along c": 0.91}, "hole_density_of_states_mass_mₑ": 7.3, "effective_density_of_valence_states_at_300_K_per_cm3": 4.9e+20, "valence_top_at": "near k = (0.25, 0, 1.06)", "distance_to_the_next_valence_band_eV": 0.0}, "structure": {"cell": {"a": 5.971, "c": 27.47}, "sites": [["Cs", "3a", 0, 0, 0], ["Cs", "6c", 0, 0, 0.1365], ["K", "6c", 0, 0, 0.2855], ["Au", "3b", 0, 0, 0.5], ["As", "6c", 0, 0, 0.4085]], "relaxed_in": "r²SCAN+rVV10", "starting_structure": "a guess, made by putting other elements into another crystal's structure, and relaxing or resizing it with learned potentials"}, "ground_state": {"method": "r²SCAN+rVV10", "program": "dft", "energy_above_hull_meV_per_atom": 0, "magnetic_order": "none"}, "notes_on_the_results": {"notes": ["The valence band comes within 0.02 eV of its top at the zone-boundary point k = (0, 0, 1.5) too.", "With spin–orbit coupling the conduction bottom is at the zone-boundary point k = (0, 0, 1.5), so the electrons' masses may differ from these."]}, "run_times": {"this_property": ["r²SCAN+rVV10 single point with band energies, 2 runs (8 atoms, 32 k-points): 9 s (bands at 1 k-point) and 17 s (bands at 28 k-points) on 4 vCPUs (Intel Xeon).", "r²SCAN+rVV10 single point with band energies, 5 runs (8 atoms, 32 k-points): from 10 s (bands at 172 k-points) to 20 s (bands at 249 k-points) on 16 vCPUs (Intel Xeon), summing to 71 s.", "BoltzTraP2, band interpolation and Boltzmann transport (8 atoms, 5 bands, 595 irreducible k-points): 14 s on 4 vCPUs (Intel Xeon).", "Together these used 22 vCPU-minutes."]}}